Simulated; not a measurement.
{"formula": "Sc12Ni6Cu", "space_group": "Im-3", "property": "plasma frequency and Fermi velocity", "method": {"name": "r²SCAN", "program": "The DFT code and BoltzTraP2 26.3.1", "known_error": "In our tests on 28 metals, its plasma frequencies missed the measured ones by 13% in the median and were mostly too high, most of all in the magnets Fe and FeSn, at 1.7 and 2.6 times the measured."}, "notes": ["BoltzTraP2 interpolated the bands from 249 irreducible k-points. The sums over the Fermi surface are at 300 K, without spin–orbit coupling. The plasma frequency is Drude's, unscreened. All electrons are taken to have one mean free path λ, which isn't calculated. Correlations that make electrons heavier are left out.", "These are the figures of the magnetic order that is given, and can change much with that order."], "caution": "The crystal's structure or ground state is in some doubt; see the notes after the results.", "values": {"plasma_frequency_eV": 1.4, "rms_fermi_velocity_1e5_m_per_s": 1.2, "resistivity_times_mean_free_path_1e-16_ohm_m2": 33.1, "spin_polarisation_of_current_percent": -34}, "structure": {"cell": {"a": 8.93}, "sites": [["Sc", "24g", 0, 0.1858, 0.295], ["Ni", "12e", 0.1316, 0, 0.5], ["Cu", "2a", 0, 0, 0]], "relaxed_in": "r²SCAN", "starting_structure": "a guess, made by putting other elements into a known structure and scaling its cell"}, "ground_state": {"method": "r²SCAN", "program": "dft", "energy_above_hull_meV_per_atom": 58, "magnetic_order": "ferromagnetic", "kind_of_order_is_decided_in_this_method": false}, "notes_on_the_results": {"notes": ["The mean plasma frequency is 0.81 eV for the majority spin and 1.15 eV for the minority spin, which add in squares. In these sums the two spins have 0.30 and 0.68 states per eV and atom, with root-mean-square velocities of 1.24 and 1.18 × 10⁵ m/s. With one relaxation time, the current's spin polarisation is 34%, in favour of the minority spin.", "The remaining notes are on the crystal's structure and ground state.", "The magnetic order is undecided, since the lowest states are too close to rank with confidence. DFT often gives a metal weak moments that the real one lacks, so this one's may not be real."]}, "run_times": {"this_property": ["r²SCAN single point with band energies, 7 runs (19 atoms, 256 k-points, spin-polarised): from 33 s (bands at 18 k-points) to 3.4 min (bands at 320 k-points) on 16 vCPUs, summing to 14 min.", "BoltzTraP2, band interpolation and Boltzmann transport, 4 runs (19 atoms): from 5 s (25 bands, 45 irreducible k-points) to 8 s (25 bands, 98 irreducible k-points) on 4 vCPUs (AMD EPYC), summing to 26 s.", "Together these used 3.6 vCPU-hours."]}}